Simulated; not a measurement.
{"series": "Adsorption of C2H6 on rutile TiO₂(110)", "what_changes": "how the surface is ended", "about": "These values are gathered from the members' own records, and the series may have further members that aren't given here. A pair of members is compared in the methods that have both. The methods disagree on it if two put it in opposite orders, each by more than any stated margin, and it's otherwise too close to tell if one is within that margin. Signs are counted likewise. A percentage is null where the mean size is within the margin. Agreement between methods doesn't show that they're right.", "quantities": [{"quantity": "adsorption energy, in eV", "methods_and_checks": ["Plane-wave PAW DFT, with one adsorbate in a periodic slab's cell. A learned potential proposed the poses, r²SCAN+rVV10 relaxed the best, and the other functionals took its lowest structure, which they relaxed again on metals and left as it was elsewhere, so another form may be lower in them. Each value is for the lowest structure found in which the adsorbate stays whole, counted from the clean slab and the free adsorbate, and is negative for binding. A member that reacted in every start, or in effect in its lowest structure, is missing. Reactions weren't searched for and no barrier was calculated, so a member with no remark on a lower product may be only metastable too. Members can also differ in their cell, as each one's coverage shows, and unlike surfaces in their slab's thickness and in how fully they're ended."], "members": [{"member": "bare rutile TiO₂(110)", "note": "0.9 per nm²; H partly bonded to the surface's Ti at 2.44 Å", "r²SCAN+rVV10": -0.46, "rev-vdW-DF2": -0.36, "RPBE-D3": -0.43, "HSE06-D3": -0.49, "ωB97M-V": -0.48}, {"member": "chlorinated rutile TiO₂(110), with 2.6 terminal Cl and 2.6 bridging Cl per nm²", "note": "0.9 per nm²; H partly bonded to the surface's Ti at 2.39 Å; its class is unchecked against measurements", "r²SCAN+rVV10": -0.5, "rev-vdW-DF2": -0.4, "RPBE-D3": -0.45, "HSE06-D3": -0.53, "ωB97M-V": -0.55}, {"member": "fluorinated rutile TiO₂(110), with 5.2 terminal F and 5.2 bridging F per nm²", "note": "0.9 per nm²; no bond to the surface; counted from a metastable form of the clean slab; its class is unchecked against measurements", "r²SCAN+rVV10": -0.21, "rev-vdW-DF2": -0.17, "RPBE-D3": -0.22, "HSE06-D3": -0.25, "ωB97M-V": -0.22}], "agreement": {"margin": 0.05, "all methods": {"on_each_member's_sign": {"agree": 3, "disagree": 0}, "on_each_pair's_order": {"agree": 2, "disagree": 0, "too_close_to_tell": 1}}, "rev-vdW-DF2 against r²SCAN+rVV10": {"on_each_member's_sign": {"agree": 3, "disagree": 0}, "on_each_pair's_order": {"agree": 2, "disagree": 0, "too_close_to_tell": 1}, "mean_difference": 0.08, "mean_absolute_difference_as_percent_of_the_mean_size": 20.5, "mean_absolute_difference_in_changes_between_members_as_percent_of_their_mean_size": 20.7}, "RPBE-D3 against r²SCAN+rVV10": {"on_each_member's_sign": {"agree": 3, "disagree": 0}, "on_each_pair's_order": {"agree": 2, "disagree": 0, "too_close_to_tell": 1}, "mean_difference": 0.0233, "mean_absolute_difference_as_percent_of_the_mean_size": 7.7, "mean_absolute_difference_in_changes_between_members_as_percent_of_their_mean_size": 20.7}, "HSE06-D3 against r²SCAN+rVV10": {"on_each_member's_sign": {"agree": 3, "disagree": 0}, "on_each_pair's_order": {"agree": 2, "disagree": 0, "too_close_to_tell": 1}, "mean_difference": -0.0333, "mean_absolute_difference_as_percent_of_the_mean_size": 8.5, "mean_absolute_difference_in_changes_between_members_as_percent_of_their_mean_size": 3.4}, "ωB97M-V against r²SCAN+rVV10": {"on_each_member's_sign": {"agree": 3, "disagree": 0}, "on_each_pair's_order": {"agree": 2, "disagree": 0, "too_close_to_tell": 1}, "mean_difference": -0.0267, "mean_absolute_difference_as_percent_of_the_mean_size": 6.8, "mean_absolute_difference_in_changes_between_members_as_percent_of_their_mean_size": 13.8}}}]}